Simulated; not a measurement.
{"formula": "Li6VAt8", "space_group": "Fm-3m", "property": "relaxed structure and formation energy", "method": {"name": "r²SCAN+rVV10", "program": "our DFT code", "known_error": "On compounds with a large volume per atom in our tests, it missed measured formation enthalpies by 0.06 eV per atom and volumes by 1.7% on average."}, "notes": ["DFT took every step of the relaxation. No distortion of lower symmetry was looked for, except any that an order of spins or orbitals brings, so the crystal may be unstable against one.", "The values with spin–orbit coupling rest on a further run, with no atom moved and the spins started along c. All the others leave it out. In our tests on six compounds, our DFT code and VASP differed by 0.01 eV per atom on average in the coupling's effect on the formation energy.", "The hull is built from a list of measured and predicted phases of these elements, in the same method. Most of those were relaxed by a learned potential and then loosely by DFT, which in a few left the potential's cell as it was.", "A label such as At1 counts that element's sites, in the structure's order.", "The formation energy is relative to bcc Li, bcc V and solid At₂ (a calculated form, as the solid has never been made).", "Our list of phases has no other structure of this formula, so none was compared.", "Nearly all the compounds of At from which the hull is built are copies of like elements' compounds, so a missing competing phase is likelier than usual.", "Spin–orbit coupling, left out unless a result names it, is strong in At. In our r²SCAN tests it raised four astatides' formation energies by 0.2 eV per At atom, lowered KAtF₄'s by as much, and narrowed the astatides' gaps by up to 0.9 eV.", "Astatine has no stable isotope, so this crystal is radioactive.", "Its gap is called direct or indirect in the zone of the magnetic cell, which is twice as large as the crystal's primitive cell and folds its bands.", "Without a U, the gap in r²SCAN+rVV10 of a compound with moments on an open d shell can be several times too narrow.", "With spin–orbit coupling a gap in r²SCAN+rVV10 is usually too narrow, so it needn't be nearer the real one than the gap without.", "r²SCAN+rVV10 can choose the wrong magnetic order, or give one to a crystal that really has none."], "caution": "Some of these results are doubtful; see the notes after them.", "values": {"formation_energy_eV_per_atom": -1.028, "energy_above_hull_meV_per_atom": 5, "band_gap_eV": 2.17, "gap_is_direct": true, "least_direct_gap_eV": 2.17, "density_g_per_cm3": 6.41, "volume_Å3_per_atom": 30.6, "magnetic_order": "antiferromagnetic", "kind_of_order_is_decided_in_this_method": true, "net_moment_μB_per_formula_unit": 0.0, "formation_energy_with_spin_orbit_eV_per_atom": -0.906, "band_gap_with_spin_orbit_eV": 2.02, "dimensions_of_bonding": 3, "is_polar": false, "nearest_neighbours_Å": {"V–At": 2.98, "Li–At": 3.06}, "neighbours": {"Li": "6 At at 3.06 Å [LiAt₆ octahedron, angles 87 to 93°]", "V": "6 At at 2.98 Å [VAt₆ octahedron]", "At1": "6 Li at 3.06 Å", "At2": "1 V at 2.98 Å and 4 Li at 3.06 Å"}, "lowest_mixture_of_other_formulas": [{"formula": "LiAt", "space_group": "P6_3/mmc", "share_of_atoms": 0.8, "formation_energy_eV_per_atom": -1.147, "structure_is_by_analogy": true}, {"formula": "VAt2", "space_group": "P-3m1", "share_of_atoms": 0.2, "formation_energy_eV_per_atom": -0.581, "structure_is_by_analogy": true}], "energy_above_that_mixture_meV_per_atom": 5}, "structure": {"cell": {"a": 12.245}, "sites": [["Li", "24d", 0, 0.25, 0.25], ["V", "4a", 0, 0, 0], ["At", "8c", 0.25, 0.25, 0.25], ["At", "24e", 0.2432, 0, 0]], "relaxed_in": "r²SCAN+rVV10", "before_relaxation": {"source": "a guess, made by putting other elements into another crystal's structure, with its cell estimated from like compounds, by learned potentials and a fit to DFT's volumes", "space_group": "Fm-3m", "cell": {"a": 12.547}, "sites": [["Li", "24d", 0, 0.25, 0.25], ["V", "4a", 0, 0, 0], ["At", "8c", 0.25, 0.25, 0.25], ["At", "24e", 0.2404, 0, 0]]}}, "notes_on_the_results": {"notes": ["The relaxed crystal is itself among the listed phases, one built by analogy with a form of Li₆VCl₈.", "The spins lie 8.7 Å or more apart and hardly couple, so they would be paramagnetic at all but the lowest temperatures.", "Its band edges weren't searched for again with spin–orbit coupling, so its gap with that may be too wide."]}, "run_times": {"relaxation_and_ground_state": ["Our DFT code, r²SCAN+rVV10 single point, 5 runs: from 43 s (15 atoms, 3×3×3 k-mesh, spin-polarised) to 2.7 min (15 atoms, 32 k-points, spin-polarised, light settings) on 4 vCPUs (Intel Xeon), summing to 7.9 min.", "Our DFT code, r²SCAN+rVV10 single point, 4 runs (spin-polarised): from 22 s (15 atoms, 108 k-points) to 69 s (30 atoms, 54 k-points) on 16 vCPUs (Intel Xeon), summing to 2.4 min.", "Our DFT code, r²SCAN+rVV10 relaxation (15 atoms, 3×3×3 k-mesh, spin-polarised, 12 steps): 2.2 min on 16 vCPUs (Intel Xeon).", "Our DFT code, r²SCAN+rVV10 single point with band energies, 3 runs (30 atoms, spin-polarised): from 72 s (8 k-points, bands at 6 k-points) to 1.7 min (54 k-points, bands at 15 k-points) on 16 vCPUs (Intel Xeon), summing to 4.3 min.", "Our DFT code, r²SCAN+rVV10+SOC single point with band energies (30 atoms, 8 k-points, bands at 6 k-points): 12 min on 16 vCPUs (Intel Xeon).", "Together these used 6.2 vCPU-hours."]}}